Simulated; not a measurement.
{"series": "Adsorption of compounds of Zr on α-cristobalite SiO₂(101) with 2.4 OSiMe₃ and 2.4 OH per nm²", "what_changes": "the ligands", "about": "These values are gathered from the members' own records, and the series may have further members that aren't given here. A pair of members is compared in the methods that have both. The methods disagree on it if two put it in opposite orders, each by more than any stated margin, and it's otherwise too close to tell if one is within that margin. Signs are counted likewise. A percentage is null where the mean size is within the margin. Agreement between methods doesn't show that they're right.", "quantities": [{"quantity": "adsorption energy, in eV", "methods_and_checks": ["Plane-wave PAW DFT, with one adsorbate in a periodic slab's cell. A learned potential proposed the poses, r²SCAN+rVV10 relaxed the best, and the other functionals took its lowest structure, which they relaxed again on metals and left as it was elsewhere, so another form may be lower in them. Each value is for the lowest structure found in which the adsorbate stays whole, counted from the clean slab and the free adsorbate, and is negative for binding. A member that reacted in every start, or in effect in its lowest structure, is missing. Reactions weren't searched for and no barrier was calculated, so a member with no remark on a lower product may be only metastable too. Members can also differ in their cell, as each one's coverage shows, and unlike surfaces in their slab's thickness and in how fully they're ended."], "members": [{"member": "ZrCl4", "note": "0.6 per nm²; Zr bonded to the surface's O at 2.31 Å, hydrogen-bonded, reaching below the outermost atoms; its class is unchecked against measurements; its own record has a doubt", "r²SCAN+rVV10": -0.99, "rev-vdW-DF2": -0.76, "RPBE-D3": -0.6, "HSE06-D3": -1.11, "ωB97M-V": -1.15}, {"member": "Zr(NMe2)4", "note": "0.6 per nm²; no bond to the surface, reaching below the outermost atoms; its class is unchecked against measurements", "r²SCAN+rVV10": -0.85, "rev-vdW-DF2": -0.72, "RPBE-D3": -0.89, "HSE06-D3": -0.88, "ωB97M-V": -0.97}, {"member": "ZrCp(NMe2)3", "note": "0.6 per nm²; no bond to the surface, reaching below the outermost atoms; its class is unchecked against measurements; its own record has a doubt", "r²SCAN+rVV10": -0.77, "rev-vdW-DF2": -0.66, "RPBE-D3": -0.73, "HSE06-D3": -0.82, "ωB97M-V": -0.9}, {"member": "Zr(NEtMe)4", "note": "0.6 per nm²; no bond to the surface, reaching below the outermost atoms; its class is unchecked against measurements. ", "r²SCAN+rVV10": -0.91, "rev-vdW-DF2": -0.77, "RPBE-D3": -0.86, "HSE06-D3": -0.93, "ωB97M-V": -1.07}], "agreement": {"margin": 0.05, "all methods": {"on_each_member's_sign": {"agree": 4, "disagree": 0}, "on_each_pair's_order": {"agree": 2, "disagree": 3, "too_close_to_tell": 1}}, "rev-vdW-DF2 against r²SCAN+rVV10": {"on_each_member's_sign": {"agree": 4, "disagree": 0}, "on_each_pair's_order": {"agree": 3, "disagree": 0, "too_close_to_tell": 3}, "mean_difference": 0.152, "mean_absolute_difference_as_percent_of_the_mean_size": 17.3, "mean_absolute_difference_in_changes_between_members_as_percent_of_their_mean_size": 51.4}, "RPBE-D3 against r²SCAN+rVV10": {"on_each_member's_sign": {"agree": 4, "disagree": 0}, "on_each_pair's_order": {"agree": 2, "disagree": 3, "too_close_to_tell": 1}, "mean_difference": 0.11, "mean_absolute_difference_as_percent_of_the_mean_size": 14.8, "mean_absolute_difference_in_changes_between_members_as_percent_of_their_mean_size": 180.6}, "HSE06-D3 against r²SCAN+rVV10": {"on_each_member's_sign": {"agree": 4, "disagree": 0}, "on_each_pair's_order": {"agree": 5, "disagree": 0, "too_close_to_tell": 1}, "mean_difference": -0.055, "mean_absolute_difference_as_percent_of_the_mean_size": 6.3, "mean_absolute_difference_in_changes_between_members_as_percent_of_their_mean_size": 44.4}, "ωB97M-V against r²SCAN+rVV10": {"on_each_member's_sign": {"agree": 4, "disagree": 0}, "on_each_pair's_order": {"agree": 6, "disagree": 0}, "mean_difference": -0.142, "mean_absolute_difference_as_percent_of_the_mean_size": 16.2, "mean_absolute_difference_in_changes_between_members_as_percent_of_their_mean_size": 20.8}}}]}